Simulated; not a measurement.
{"material": "P4/mmm NbRu(101) on Fm-3m NaH(100)", "family": "metals on semiconductors and insulators", "design": {"substrate": "NaH", "film": "NbRu", "fit": 1}, "method": "One abrupt interface between two stoichiometric slabs in vacuum, at 0 K, with the film strained to the substrate. Indices are on the axes of each space group's standard setting. Each crystal was relaxed beforehand in r²SCAN+rVV10 in VASP. The learned potential PET-MAD ranked its faces and endings, and with D3 chose the arrangement, and but for magnetic metals and some other magnets set the film's thinning and inner displacements and each slab's far face, which DFT holds as they are. r²SCAN+rVV10 in our DFT code (PAW, 480 eV, dipole correction) relaxed up to 6 Å on each side of the interface, and the same atoms of each slab alone, for up to three pairs of endings. The values are those of the pair with the highest work of separation less the cost of its two cuts, which is the potential's less what the bare slabs gain in DFT. Band edges are those of the unstrained bulk crystals in HSE06, plus any spin–orbit shift from r²SCAN in VASP, lined up by the atoms' potentials in each slab's middle, and followed to the interface along any field there.", "check_against_measurements": {"summary": "The barriers were compared with published measurements on 249 pairs, whatever face was measured and with a pair's two barriers related by its measured gap, and were 0.45 eV off for electrons and 0.53 for holes (root mean square), with the largest misses on wide gaps. Their differences between two substrates under one metal beat predicting none, though for electrons only narrowly without the gaps of over 5 eV, but those between two metals on one substrate didn't: they were 0.44 eV off against 0.38, though 70% of those measured at 0.2 eV or more had the right sign. The works were compared with those of 62 pairs, mostly from liquid drops on ceramics or glass and then raised by 28% (the median by which the solid metals' calculated surface energies exceed their liquids' measured surface tensions), and were 0.76 J/m² too high on average, most of all on nitrides, SiC and diamond, and their differences were worse than predicting none (1.04 against 0.54 J/m²). The dipole is unchecked. Where two metals' barriers were calculated to differ by 0.65 eV or more, the measured difference was typically a third of that, so a ranking of metals is the calculation's, and may not hold in real contacts. The 25 electron barriers that were calculated at 0.6 eV or less, with 1.5 eV or more for holes, were 0.5 eV too low on average. About a fifth of the library was added after this comparison: most of its magnets, ordered alloys and semimetals, every crystal of over 24 atoms, and those with Pr, Nd or a noble gas. Eleven electron barriers with those metals, seven of them Cr's, were then 0.77 eV off, or 0.43 without Cr on BN, which was 2.2 eV too low. Three more were stopped unfinished.", "properties": {"electron barrier": {"bar": "missed, with an error in a change of substrate of 0.63 eV, against a bar of 0.40 and 1.31 for predicting no change", "least_change_taken_as_resolved": "0.65 eV"}, "hole barrier": {"bar": "missed, with an error in a change of substrate of 0.80 eV, against a bar of 0.40 and 1.71 for predicting no change", "least_change_taken_as_resolved": "0.8 eV"}}, "failed": {"a barrier's change between two metals on one substrate": "an error of 0.44 eV, against a bar of 0.40 and 0.38 for predicting no change", "work of separation": "an error in a change of 1.04 J/m², against a bar of 0.45 and 0.54 for predicting no change"}}, "known_limit": "Against measurements of liquid metals on crystals with a gap, this method's works of separation did worse than predicting no change. They are those of ideal, clean faces, and can be many times the measured ones, above all on diamond, SiC and nitrides. Our DFT code often warns that a k-mesh, which is shifted off Γ, lacks the crystal's symmetry. For 107 bulk crystals with that warning, the HSE06 gaps were within 0.1 eV of VASP's. Its effect on the slabs is untested.", "warnings": ["Nothing tests how far the two crystals would react in time, or whether this interface could be grown. Other faces, endings or oxygen contents can give very different values."], "caution": "Some of these results are doubtful; see the notes after them.", "substrate": {"formula": "NaH", "space_group": "Fm-3m", "lattice_lengths_A": [4.759, 4.759, 4.759], "face": "(100)", "cells_in_the_ending": 1, "outer_planes_before_relaxing": "NaH, NaH at 2.4 Å", "on_the_relaxed_bare_face": "each element's outermost atom lies at a depth of 0.0 Å for H and 0.0 Å for Na", "hse06_gap_eV": 4.9, "r2scan_rvv10_gap_without_spin_orbit_coupling_eV": 4.4, "spin_orbit_coupling_included": false, "bare_ionisation_energy_eV": 5.02, "bare_electron_affinity_eV": 0.12}, "film": {"formula": "NbRu", "space_group": "P4/mmm", "lattice_lengths_A": [3.039, 3.039, 3.399], "face": "(101)", "cells_in_the_ending": 1, "outer_planes_before_relaxing": "NbRu, NbRu at 2.3 Å", "on_the_relaxed_bare_face": "each element's outermost atom lies at a depth of 0.0 Å for Nb and 0.3 Å for Ru", "note": "The lattice lengths are the unstrained crystal's, and the bare levels the strained film's.", "bare_work_function_eV": 4.51}, "fit": "5 cells of NbRu(101) on 6 of NaH(100), with [12-1] along [01-3], in 67.9 Å² and 156 atoms; the film is strained by −0.9% and −1.0% in the plane and +1.3% along its normal", "values": {"electron_barrier_eV": 1.42, "hole_barrier_eV": 3.48, "work_of_separation_J_per_m2": 1.2, "shortest_distance_across_A": 1.94, "interface_dipole_eV": 2.97}, "standard_errors": {}, "definitions": {"electron_barrier_eV": "The substrate's conduction edge less the Fermi level.", "hole_barrier_eV": "The Fermi level less the substrate's valence edge.", "work_of_separation_J_per_m2": "The energy to part the interface into two relaxed slabs, with the film still strained.", "shortest_distance_across_A": "The shortest distance between an atom of the substrate and one of the film.", "interface_dipole_eV": "How far joining raises the film's levels against the substrate's, from where a common vacuum level puts them."}, "search": ["the learned potential PET-MAD, with D3's dispersion, relaxed 32 placings, and has a work of separation of 1.41 J/m² for this one", "NaH ends, before relaxing and in one cell of its face, in NaH, NaH at 2.4 Å", "NbRu ends, before relaxing and in one cell of its face, in NbRu, NbRu at 2.3 Å"], "other_endings": [], "bonding": "shortest distance across 1.94 Å (Nb–H, the film's atom first); contacts within 1.17 times their covalent radii and 0.7 Å of both atoms' shortest: Nb–H 5.9 per nm² at 1.94–1.99 Å, Ru–Na 8.8 per nm² at 2.95–3.44 Å, Nb–Na 1.5 per nm² at 3.13 Å", "structure": {"cell_A": [[3.365, 6.73, 0.0], [-6.73, 6.73, 0.0], [0.0, 0.0, 44.8]], "symbols": "Na H Na H Na H Na H Na H Na H Na H Na H Na H Na H Na H Na H Na H Na H Na H Na H Na H Na H Na H Na H Na H Na H Na H Na H Na H Na H Na H Na H Na H Na H Na H Na H Na H Na H Na H Na H Na H Na H Na H Na H Na H Na H Na H Na H Na H Na H Na H Na H Nb Ru Nb Ru Nb Ru Nb Ru Nb Ru Nb Ru Nb Ru Nb Ru Nb Ru Nb Ru Nb Ru Nb Ru Nb Ru Nb Ru Nb Ru Nb Ru Nb Ru Nb Ru Nb Ru Nb Ru Nb Ru Nb Ru Nb Ru Nb Ru Nb Ru Nb Ru Nb Ru Nb Ru Nb Ru Nb Ru", "substrate_atoms": 96, "positions_from_the_learned_potential_A": [[-1.68, 5.05, 6.95], [-3.37, 3.37, 6.93], [0.01, 6.74, 9.32], [-1.68, 5.05, 9.32], [-1.68, 5.05, 11.69], [-3.37, 6.73, 11.69], [-3.37, 3.37, 14.07], [-1.68, 5.05, 14.07], [-1.68, 5.05, 16.45], [-0.0, 3.37, 16.45], [-3.37, 3.37, 18.83], [-1.68, 5.05, 18.83], [-1.65, 5.01, 21.19], [-0.03, 10.09, 21.19], [-0.16, 10.01, 23.56], [-0.83, 4.92, 24.28], [-1.68, 8.41, 6.95], [-3.37, 6.73, 6.93], [-3.36, 3.37, 9.32], [-1.68, 8.42, 9.32], [-1.68, 8.41, 11.69], [-3.37, 10.1, 11.69], [-3.37, 6.73, 14.07], [-1.68, 8.41, 14.07], [-1.68, 8.41, 16.45], [-0.0, 6.73, 16.45], [-3.37, 6.73, 18.83], [-1.68, 8.41, 18.83], [-1.72, 8.42, 21.17], [-3.29, 6.76, 21.33], [-3.39, 6.51, 23.77], [-2.2, 8.65, 24.24], [-5.05, 5.05, 6.95], [-3.37, 10.1, 6.93], [-3.36, 6.74, 9.32], [-5.04, 5.05, 9.32], [-1.68, 11.78, 11.69], [-3.37, 13.46, 11.69], [-3.37, 10.1, 14.07], [-1.68, 11.78, 14.07], [-1.68, 11.78, 16.45], [-0.0, 10.1, 16.45], [-3.37, 10.1, 18.83], [-1.68, 11.78, 18.83], [-1.67, 11.76, 21.1], [-3.46, 10.1, 21.35], [-3.39, 10.51, 23.81], [-4.98, 5.02, 23.2], [-5.05, 8.41, 6.95], [-0.0, 0.0, 6.93], [-3.36, 10.1, 9.32], [-5.04, 8.42, 9.32], [-5.05, 8.41, 11.69], [0.0, 3.37, 11.69], [0.0, 0.0, 14.07], [-5.05, 8.41, 14.07], [-5.05, 8.41, 16.45], [-3.37, 6.73, 16.45], [0.0, 0.0, 18.83], [-5.05, 8.41, 18.83], [-5.0, 8.42, 21.11], [0.01, 0.02, 21.17], [-6.63, 6.76, 23.41], [-5.11, 7.91, 24.32], [1.68, 5.05, 6.95], [-0.0, 3.37, 6.93], [-6.72, 6.74, 9.32], [1.69, 5.05, 9.32], [1.68, 5.05, 11.69], [-0.0, 6.73, 11.69], [-0.0, 3.37, 14.07], [1.68, 5.05, 14.07], [1.68, 5.05, 16.45], [-3.37, 10.1, 16.45], [-0.0, 3.37, 18.83], [1.68, 5.05, 18.83], [1.65, 5.05, 21.13], [0.1, 3.36, 21.33], [-0.03, 2.95, 23.81], [1.97, 5.67, 24.37], [-1.68, 1.68, 6.95], [-0.0, 6.73, 6.93], [0.01, 3.37, 9.32], [-1.68, 1.69, 9.32], [1.68, 8.41, 11.69], [-0.0, 10.1, 11.69], [-0.0, 6.73, 14.07], [1.68, 8.41, 14.07], [1.68, 8.41, 16.45], [-3.37, 13.46, 16.45], [-0.0, 6.73, 18.83], [1.68, 8.41, 18.83], [-1.7, 1.7, 21.11], [-0.06, 6.69, 21.34], [0.16, 6.91, 23.76], [-1.77, 1.78, 23.19], [-1.8, 7.4, 37.87], [-2.14, 4.71, 37.63], [-0.79, 5.38, 35.53], [-3.15, 6.73, 35.63], [-1.77, 7.32, 33.27], [-2.1, 4.63, 33.27], [-0.51, 4.8, 31.06], [-2.87, 6.14, 30.86], [-1.52, 6.8, 28.67], [-1.86, 4.1, 28.72], [-0.6, 4.83, 26.19], [-2.87, 6.13, 26.64], [-3.82, 11.44, 37.87], [-4.16, 8.75, 37.63], [-2.81, 9.41, 35.53], [1.56, 4.04, 35.63], [-3.78, 11.36, 33.27], [-4.12, 8.67, 33.27], [-2.55, 8.85, 31.07], [-4.88, 10.17, 30.84], [-3.52, 10.83, 28.61], [-3.87, 8.16, 28.69], [-2.43, 8.75, 26.18], [-4.89, 10.15, 26.58], [0.9, 8.75, 37.87], [0.56, 6.06, 37.63], [1.91, 6.72, 35.53], [-0.46, 8.08, 35.63], [0.93, 8.67, 33.27], [0.59, 5.98, 33.27], [2.18, 6.13, 31.06], [-0.18, 7.48, 30.87], [1.21, 8.1, 28.7], [0.84, 5.43, 28.69], [2.15, 6.04, 26.25], [-0.16, 7.47, 26.64], [-4.49, 6.05, 37.87], [-1.46, 10.1, 37.63], [-3.48, 4.03, 35.53], [-2.48, 12.11, 35.63], [-4.46, 5.98, 33.27], [-1.43, 10.01, 33.27], [-3.21, 3.47, 31.07], [-2.2, 11.51, 30.84], [-4.24, 5.5, 28.68], [-1.17, 9.5, 28.71], [-3.18, 3.44, 26.57], [-2.17, 11.52, 26.57], [0.22, 3.36, 37.87], [-0.12, 0.67, 37.63], [-5.5, 8.07, 35.53], [-1.13, 2.69, 35.63], [0.25, 3.28, 33.27], [-0.08, 0.59, 33.27], [-5.24, 7.51, 31.05], [-0.84, 2.1, 30.86], [0.49, 2.77, 28.63], [-6.56, 6.79, 28.68], [-5.21, 7.57, 26.23], [-0.86, 2.06, 26.61]], "relaxed_positions_A": [[-1.68, 5.05, 6.95], [-3.37, 3.37, 6.93], [0.01, 6.74, 9.32], [-1.68, 5.05, 9.32], [-1.68, 5.05, 11.69], [-3.37, 6.73, 11.69], [-3.37, 3.37, 14.07], [-1.68, 5.05, 14.07], [-1.68, 5.05, 16.45], [0.0, 3.37, 16.45], [-3.37, 3.37, 18.83], [-1.68, 5.05, 18.83], [-1.66, 4.99, 21.31], [-0.04, 10.1, 21.14], [-0.23, 10.05, 23.77], [-0.78, 4.94, 24.59], [-1.68, 8.41, 6.95], [-3.37, 6.73, 6.93], [-3.36, 3.37, 9.32], [-1.68, 8.42, 9.32], [-1.68, 8.41, 11.69], [-3.37, 10.1, 11.69], [-3.37, 6.73, 14.07], [-1.68, 8.41, 14.07], [-1.68, 8.41, 16.45], [0.0, 6.73, 16.45], [-3.37, 6.73, 18.83], [-1.68, 8.41, 18.83], [-1.7, 8.43, 21.27], [-3.3, 6.78, 21.34], [-3.38, 6.51, 24.08], [-2.23, 8.69, 24.54], [-5.05, 5.05, 6.95], [-3.37, 10.1, 6.93], [-3.36, 6.74, 9.32], [-5.04, 5.05, 9.32], [-1.68, 11.78, 11.69], [-3.37, 13.46, 11.69], [-3.37, 10.1, 14.07], [-1.68, 11.78, 14.07], [-1.68, 11.78, 16.45], [0.0, 10.1, 16.45], [-3.37, 10.1, 18.83], [-1.68, 11.78, 18.83], [-1.66, 11.76, 21.15], [-3.44, 10.09, 21.29], [-3.4, 10.56, 24.18], [-4.98, 5.02, 23.24], [-5.05, 8.41, 6.95], [-0.0, 0.0, 6.93], [-3.36, 10.1, 9.32], [-5.04, 8.42, 9.32], [-5.05, 8.41, 11.69], [0.0, 3.37, 11.69], [0.0, 0.0, 14.07], [-5.05, 8.41, 14.07], [-5.05, 8.41, 16.45], [-3.37, 6.73, 16.45], [0.0, 0.0, 18.83], [-5.05, 8.41, 18.83], [-5.01, 8.42, 21.23], [0.0, 0.02, 21.22], [-6.53, 6.68, 23.56], [-5.16, 7.84, 24.6], [1.68, 5.05, 6.95], [-0.0, 3.37, 6.93], [-6.72, 6.74, 9.32], [1.69, 5.05, 9.32], [1.68, 5.05, 11.69], [0.0, 6.73, 11.69], [0.0, 3.37, 14.07], [1.68, 5.05, 14.07], [1.68, 5.05, 16.45], [-3.37, 10.1, 16.45], [0.0, 3.37, 18.83], [1.68, 5.05, 18.83], [1.65, 5.06, 21.23], [0.07, 3.37, 21.28], [-0.16, 2.86, 24.17], [2.05, 5.83, 24.65], [-1.68, 1.68, 6.95], [-0.0, 6.73, 6.93], [0.01, 3.37, 9.32], [-1.68, 1.69, 9.32], [1.68, 8.41, 11.69], [0.0, 10.1, 11.69], [0.0, 6.73, 14.07], [1.68, 8.41, 14.07], [1.68, 8.41, 16.45], [-3.37, 13.46, 16.45], [0.0, 6.73, 18.83], [1.68, 8.41, 18.83], [-1.71, 1.7, 21.17], [-0.05, 6.67, 21.32], [0.22, 6.98, 24.08], [-1.9, 1.87, 23.23], [-1.79, 7.35, 38.18], [-2.12, 4.67, 37.94], [-0.78, 5.33, 35.84], [-3.14, 6.69, 35.94], [-1.75, 7.28, 33.58], [-2.09, 4.59, 33.58], [-0.49, 4.81, 31.4], [-2.86, 6.13, 31.17], [-1.51, 6.79, 29.04], [-1.84, 4.1, 29.02], [-0.58, 4.85, 26.54], [-2.88, 6.16, 26.96], [-3.8, 11.39, 38.18], [-4.14, 8.71, 37.94], [-2.79, 9.37, 35.84], [1.57, 3.99, 35.94], [-3.77, 11.32, 33.58], [-4.11, 8.62, 33.58], [-2.55, 8.84, 31.39], [-4.87, 10.17, 31.15], [-3.52, 10.83, 28.97], [-3.85, 8.16, 28.98], [-2.42, 8.76, 26.52], [-4.89, 10.18, 26.91], [0.91, 8.7, 38.18], [0.57, 6.01, 37.94], [1.92, 6.68, 35.84], [-0.44, 8.03, 35.94], [0.94, 8.62, 33.58], [0.6, 5.93, 33.58], [2.2, 6.13, 31.39], [-0.17, 7.48, 31.18], [1.21, 8.09, 29.05], [0.85, 5.43, 28.98], [2.19, 6.06, 26.57], [-0.16, 7.47, 26.97], [-4.48, 6.01, 38.18], [-1.45, 10.05, 37.94], [-3.47, 3.99, 35.84], [-2.46, 12.07, 35.94], [-4.45, 5.93, 33.58], [-1.42, 9.97, 33.58], [-3.21, 3.47, 31.38], [-2.19, 11.5, 31.15], [-4.23, 5.5, 29.03], [-1.16, 9.48, 29.01], [-3.18, 3.44, 26.86], [-2.18, 11.55, 26.91], [0.23, 3.32, 38.18], [-0.11, 0.63, 37.94], [-5.49, 8.02, 35.84], [-1.12, 2.65, 35.94], [0.27, 3.24, 33.58], [-0.07, 0.55, 33.58], [-5.24, 7.5, 31.38], [-0.84, 2.1, 31.17], [0.51, 2.76, 28.99], [-6.55, 6.79, 28.98], [-5.22, 7.57, 26.55], [-0.86, 2.08, 26.95]], "largest_force_eV_per_A": 0.071}, "notes_on_the_results": {"warnings": ["The joined cell has rearranged, moving an atom of H in NaH by 1.4 Å, and another search could end elsewhere."]}, "run_times": ["structure search with the learned potential PET-MAD and D3 (156 atoms): 198 s on 16 vCPUs (AMD EPYC).", "r²SCAN+rVV10 potentials and edges of a bulk crystal in our DFT code (2 atoms): 5 s on 16 vCPUs (AMD EPYC).", "HSE06 band edges of a bulk crystal in our DFT code (2 atoms): 4 s on 16 vCPUs (AMD EPYC).", "r²SCAN+rVV10 relaxation of a slab in our DFT code, 3 runs (60 to 156 atoms): 20 to 908 s each on 16 vCPUs (AMD EPYC, Intel Xeon).", "r²SCAN+rVV10 single point of a slab in our DFT code (156 atoms): 125 s on 60 vCPUs (AMD EPYC).", "r²SCAN+rVV10 single point of a slab in our DFT code, 2 runs (60 to 96 atoms): 82 to 87 s each on 16 vCPUs (AMD EPYC, Intel Xeon)."]}